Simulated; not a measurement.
{"series": "Adsorption of the compounds MCl5 on a free monolayer of WS₂", "what_changes": "the central atom M", "about": "These values are gathered from the members' own records, and the series may have further members that aren't given here. A pair of members is compared in the methods that have both. The methods disagree on it if two put it in opposite orders, each by more than any stated margin, and it's otherwise too close to tell if one is within that margin. Signs are counted likewise. A percentage is null where the mean size is within the margin. Agreement between methods doesn't show that they're right.", "quantities": [{"quantity": "adsorption energy, in eV", "methods_and_checks": ["Plane-wave PAW DFT, with one adsorbate in a periodic slab's cell. A learned potential proposed the poses, r²SCAN+rVV10 relaxed the best, and the other functionals took its lowest structure, which they relaxed again on metals and left as it was elsewhere, so another form may be lower in them. Each value is for the lowest structure found in which the adsorbate stays whole, counted from the clean slab and the free adsorbate, and is negative for binding. A member that reacted in every start, or in effect in its lowest structure, is missing. Reactions weren't searched for and no barrier was calculated, so a member with no remark on a lower product may be only metastable too. Members can also differ in their cell, as each one's coverage shows, and unlike surfaces in their slab's thickness and in how fully they're ended."], "members": [{"member": "MoCl5", "note": "0.7 per nm²; no bond to the surface; its class is unchecked against measurements; its own record has a doubt", "r²SCAN+rVV10": -0.5, "rev-vdW-DF2": -0.48, "RPBE-D3": -0.6, "HSE06-D3": -0.84}, {"member": "TaCl5", "note": "0.7 per nm²; no bond to the surface; its class is unchecked against measurements", "r²SCAN+rVV10": -0.45, "rev-vdW-DF2": -0.42, "RPBE-D3": -0.54, "HSE06-D3": -0.81, "ωB97M-V": -0.55}, {"member": "WCl5", "note": "0.7 per nm²; no bond to the surface; its class is unchecked against measurements", "r²SCAN+rVV10": -0.47, "rev-vdW-DF2": -0.45, "RPBE-D3": -0.57, "HSE06-D3": -0.84, "ωB97M-V": -0.56}], "agreement": {"margin": 0.05, "all methods": {"on_each_member's_sign": {"agree": 3, "disagree": 0}, "on_each_pair's_order": {"agree": 0, "disagree": 0, "too_close_to_tell": 3}}, "rev-vdW-DF2 against r²SCAN+rVV10": {"on_each_member's_sign": {"agree": 3, "disagree": 0}, "on_each_pair's_order": {"agree": 0, "disagree": 0, "too_close_to_tell": 3}, "mean_difference": 0.0233, "mean_absolute_difference_as_percent_of_the_mean_size": 4.9, "mean_absolute_difference_in_changes_between_members_as_percent_of_their_mean_size": null}, "RPBE-D3 against r²SCAN+rVV10": {"on_each_member's_sign": {"agree": 3, "disagree": 0}, "on_each_pair's_order": {"agree": 0, "disagree": 0, "too_close_to_tell": 3}, "mean_difference": -0.0967, "mean_absolute_difference_as_percent_of_the_mean_size": 20.4, "mean_absolute_difference_in_changes_between_members_as_percent_of_their_mean_size": null}, "HSE06-D3 against r²SCAN+rVV10": {"on_each_member's_sign": {"agree": 3, "disagree": 0}, "on_each_pair's_order": {"agree": 0, "disagree": 0, "too_close_to_tell": 3}, "mean_difference": -0.357, "mean_absolute_difference_as_percent_of_the_mean_size": 75.4, "mean_absolute_difference_in_changes_between_members_as_percent_of_their_mean_size": null}, "ωB97M-V against r²SCAN+rVV10": {"on_each_member's_sign": {"agree": 2, "disagree": 0}, "on_each_pair's_order": {"agree": 0, "disagree": 0, "too_close_to_tell": 1}, "mean_difference": -0.095, "mean_absolute_difference_as_percent_of_the_mean_size": 20.7, "mean_absolute_difference_in_changes_between_members_as_percent_of_their_mean_size": null}}}]}